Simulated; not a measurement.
{"formula": "Sc5Ir6In", "space_group": "Immm", "property": "plasma frequency and Fermi velocity", "method": {"name": "r²SCAN", "program": "The DFT code and BoltzTraP2 26.3.1", "known_error": "In our tests on 28 metals, its plasma frequencies missed the measured ones by 13% in the median and were mostly too high, most of all in the magnets Fe and FeSn, at 1.7 and 2.6 times the measured."}, "notes": ["BoltzTraP2 interpolated the bands from 3306 irreducible k-points. The sums over the Fermi surface are at 300 K, without spin–orbit coupling. The plasma frequency is Drude's, unscreened. All electrons are taken to have one mean free path λ, which isn't calculated. Correlations that make electrons heavier are left out."], "values": {"plasma_frequency_eV": 2.09, "rms_fermi_velocity_1e5_m_per_s": 5.07, "resistivity_times_mean_free_path_1e-16_ohm_m2": 62.1, "lowest_plasma_frequency_eV": 1.92, "highest_plasma_frequency_eV": 2.19, "resistivity_times_mean_free_path_along_best_axis_1e-16_ohm_m2": 60.0, "resistivity_times_mean_free_path_along_worst_axis_1e-16_ohm_m2": 63.9}, "structure": {"cell": {"a": 4.538, "b": 6.426, "c": 13.617}, "sites": [["Sc", "2a", 0, 0, 0], ["Sc", "4i", 0, 0, 0.3372], ["Sc", "4j", 0.5, 0, 0.1681], ["Ir", "4h", 0, 0.2578, 0.5], ["Ir", "8l", 0, 0.2465, 0.1687], ["In", "2d", 0.5, 0, 0.5]], "relaxed_in": "r²SCAN", "starting_structure": "a guess, made by putting other elements into another crystal's structure, and relaxing or resizing it with learned potentials"}, "ground_state": {"method": "r²SCAN", "program": "dft", "energy_above_hull_meV_per_atom": 0, "magnetic_order": "none"}, "notes_on_the_results": {"notes": ["The plasma frequency is 2.19 eV along c, 2.14 along a and 1.92 along b, with a root mean square of 2.09. On their own k-mesh, these sums have 0.11 states per eV and atom at the Fermi level.", "The resistivity times λ is 60.0 × 10⁻¹⁶ Ω m² along c, 62.6 along b and 63.9 along a, with a harmonic mean of 62.1."]}, "run_times": {"this_property": ["r²SCAN single point with band energies, 13 runs (12 atoms, 240 k-points): from 11 s (bands at 77 k-points) to 33 s (bands at 827 k-points) on 16 vCPUs (AMD EPYC), summing to 5.1 min.", "BoltzTraP2, band interpolation and Boltzmann transport, 4 runs (12 atoms, 8 bands): from 5 s (454 irreducible k-points) to 11 s (1,178 irreducible k-points) on 4 vCPUs (AMD EPYC), summing to 32 s.", "BoltzTraP2, band interpolation and Boltzmann transport (12 atoms, 8 bands, 3,306 irreducible k-points): 42 s on 32 vCPUs (AMD EPYC).", "Together these used 1.8 vCPU-hours."]}}